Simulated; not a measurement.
{"material": "amorphous Si₁₁Ge₁₀Te₇₉", "family": "chalcogenide glasses", "design": {"Ge": 10, "As": 0, "Sb": 0, "Si": 11, "Ga": 0, "chalcogens": {"Te": 100}}, "nominal_atomic_percent": {"Si": 11, "Ge": 10, "Te": 79.0}, "method": "One small cell of this glass, which a learned potential quenched from the melt. r²SCAN-D3 in the DFT code relaxed the atoms without spin, in a cell whose volume the potential had set, and HSE06 was run on the result. A gap lies between a cell's highest filled and lowest empty levels at Γ. The gap without tail states leaves about four orbitals per hundred atoms out of each band. The formation energy is from the elements' crystals, with no correction. The quench is many orders of magnitude faster than any real melt's, and the glass has no hydrogen or pores, so a deposited film may be denser or lighter. This composition may crystallise or unmix when it is really melted. In tests r²SCAN-D3 lowered the potential's resting cells by 20 to 75 meV/atom, so the potential's structures are approximate.", "check_against_measurements": "None of these values has been checked against measurements.", "atoms_in_the_cell": {"Ge": 8, "Si": 9, "Te": 64}, "shows_crystalline_order": false, "formation_energy_ev_per_atom": 0.063, "r2scan_gap_ev": 0.495, "r2scan_gap_without_tail_states_ev": 0.968, "hse06_gap_ev": 0.807, "hse06_gap_without_tail_states_ev": 1.323, "relaxation": {"converged": true, "steps": 22, "energy_change_ev": -3.179, "largest_force_left_ev_per_angstrom": 0.04}, "structure_from_the_learned_potential": {"cubic_cell_side_angstrom": 14.323, "positions_angstrom": {"Ge": [[3.758, 3.869, 4.928], [11.539, 5.021, 7.255], [13.746, 4.627, 10.652], [9.889, 11.192, 9.571], [10.649, 0.795, 9.802], [11.186, 5.961, 13.153], [4.711, 3.48, 13.42], [2.698, 4.939, 13.181]], "Si": [[0.735, 10.562, 2.817], [13.724, 13.702, 1.942], [8.569, 2.944, 12.293], [10.005, 8.148, 5.84], [12.689, 10.497, 6.91], [9.919, 8.191, 8.16], [6.09, 0.082, 12.369], [1.397, 8.995, 4.425], [9.095, 12.446, 11.457]], "Te": [[6.448, 14.059, 5.811], [7.583, 11.291, 2.618], [0.627, 2.202, 6.396], [13.875, 5.59, 8.169], [3.801, 11.884, 10.783], [5.455, 8.265, 13.052], [0.699, 4.151, 0.344], [2.365, 0.159, 7.262], [7.536, 7.749, 5.344], [9.121, 7.362, 12.406], [11.456, 6.314, 4.988], [2.142, 4.561, 10.651], [1.491, 10.557, 11.447], [5.018, 12.572, 13.745], [7.876, 1.052, 13.858], [8.586, 2.504, 9.798], [11.038, 10.298, 5.015], [1.309, 13.553, 0.273], [2.987, 5.977, 6.284], [9.05, 3.35, 2.777], [1.162, 6.583, 3.762], [11.151, 2.553, 6.458], [7.683, 6.947, 2.706], [5.078, 4.671, 2.814], [10.252, 0.872, 2.32], [4.463, 9.033, 7.231], [5.891, 13.416, 1.997], [0.317, 12.699, 4.077], [13.085, 1.801, 9.301], [6.956, 4.819, 12.867], [7.957, 9.589, 8.853], [3.068, 7.368, 14.15], [8.435, 11.101, 13.45], [0.696, 0.188, 10.524], [2.973, 10.784, 1.703], [0.299, 1.314, 13.056], [8.629, 3.153, 5.483], [10.722, 9.633, 12.76], [12.899, 1.715, 2.434], [11.446, 6.298, 1.431], [4.386, 1.714, 11.511], [2.023, 8.054, 10.388], [1.679, 2.618, 3.902], [9.774, 8.584, 1.963], [11.962, 9.406, 9.17], [9.647, 5.811, 8.889], [11.027, 13.915, 12.094], [11.003, 3.36, 12.906], [10.126, 13.262, 7.843], [4.825, 8.11, 10.302], [7.151, 11.413, 5.359], [3.847, 9.678, 4.336], [13.245, 9.942, 1.194], [0.601, 9.306, 6.793], [0.124, 6.938, 1.044], [3.852, 11.619, 7.981], [5.099, 5.285, 8.088], [3.843, 14.022, 4.903], [12.94, 12.932, 7.44], [7.076, 13.413, 10.263], [5.223, 2.797, 6.865], [4.529, 2.342, 1.448], [11.7, 12.348, 1.308], [13.245, 6.99, 11.953]]}}, "structure_relaxed_by_dft": {"cubic_cell_side_angstrom": 14.323, "positions_angstrom": {"Ge": [[4.22, 4.129, 4.795], [11.762, 5.138, 7.058], [13.563, 4.764, 10.694], [9.801, 11.005, 9.553], [10.695, 0.598, 9.679], [10.892, 5.897, 13.156], [4.683, 3.458, 13.236], [2.637, 4.899, 13.064]], "Si": [[0.739, 10.45, 2.653], [13.797, 13.697, 1.807], [8.551, 2.865, 12.07], [9.922, 8.084, 5.628], [12.648, 10.461, 6.726], [9.862, 7.988, 7.98], [6.205, 0.005, 12.636], [1.424, 9.127, 4.444], [9.097, 12.227, 11.534]], "Te": [[6.468, 13.87, 6.292], [8.277, 12.119, 3.09], [1.289, 3.016, 6.643], [13.858, 6.056, 8.258], [3.17, 11.769, 11.097], [5.256, 7.977, 12.934], [0.729, 4.015, 0.317], [2.129, 0.31, 7.211], [7.456, 7.524, 5.309], [9.1, 7.385, 12.013], [11.635, 6.47, 4.83], [1.972, 4.634, 10.541], [0.728, 10.625, 10.935], [5.322, 12.598, 14.279], [8.12, 1.133, 13.833], [8.589, 2.184, 9.617], [10.9, 10.33, 4.93], [1.414, 13.857, 0.2], [3.849, 6.446, 5.968], [8.676, 2.262, 3.306], [1.257, 6.584, 4.198], [11.625, 2.678, 6.21], [7.018, 8.179, 2.602], [5.748, 4.495, 2.672], [10.421, 0.117, 3.165], [4.439, 9.791, 7.187], [6.37, 13.912, 2.173], [0.48, 12.649, 3.841], [13.023, 1.709, 9.038], [6.882, 4.763, 12.378], [7.936, 9.33, 8.879], [2.906, 7.275, 14.179], [8.58, 10.871, 13.538], [0.472, 0.23, 10.59], [2.891, 10.26, 1.395], [14.298, 1.381, 13.071], [8.781, 2.865, 6.024], [10.864, 9.445, 12.625], [12.876, 1.612, 2.38], [10.361, 5.722, 1.36], [4.366, 1.428, 11.628], [1.732, 7.886, 10.48], [1.958, 2.998, 3.998], [9.618, 8.321, 1.82], [11.886, 9.357, 8.964], [9.764, 5.613, 8.68], [11.16, 13.633, 11.895], [10.954, 3.336, 12.723], [10.083, 13.081, 7.719], [4.387, 8.317, 10.224], [6.963, 11.311, 5.498], [3.786, 10.076, 4.246], [13.215, 9.82, 1.055], [0.769, 9.848, 6.792], [0.148, 6.512, 1.567], [3.791, 12.211, 8.45], [5.298, 5.471, 8.233], [3.967, 14.317, 5.148], [12.836, 12.895, 7.306], [6.934, 13.052, 10.546], [5.426, 3.0, 6.84], [4.56, 2.391, 1.34], [11.812, 12.25, 1.099], [13.195, 6.934, 12.449]]}}, "run_times": ["a learned potential's quench at 0.5 K/ps in LAMMPS, 4 melts to a run, 4 runs (400 atoms): 3,749 to 4,236 s each on 4 vCPUs (Intel Xeon).", "a learned potential's quench of 6 small cells in LAMMPS (81 atoms): 145 s on 4 vCPUs (Intel Xeon).", "r²SCAN-D3 relaxation, 6 runs (81 atoms): 271 to 903 s each on 16 vCPUs (AMD EPYC, Intel Xeon).", "r²SCAN-D3 single point, 6 runs (81 atoms): 9 to 35 s each on 16 vCPUs (AMD EPYC, Intel Xeon).", "HSE06 single point, 6 runs (81 atoms): 27 to 106 s each on 16 vCPUs (AMD EPYC, Intel Xeon)."]}